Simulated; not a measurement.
{"formula": "Fr2RbAsI6", "space_group": "Fm-3m", "property": "Bader charges", "method": {"name": "r²SCAN+rVV10, with Bader's analysis of the density", "program": "our DFT code", "known_error": "In our tests on over 100 crystals, our DFT code's and VASP's mean charges of an element differed by 0.01 e in the median, and by about 0.3 e at most, in perchlorates, where our DFT code's match a calculation with all the electrons."}, "notes": ["A Bader charge is not an oxidation state: in a salt it's usually smaller, and in an alloy it also counts how the atoms share the space.", "Our own script averages the atoms' charges, and gives any maximum of the density on a bond between two like atoms of a non-metal or metalloid to those atoms.", "The values leave out spin–orbit coupling.", "The remaining notes are on the crystal's structure and ground state.", "Nearly all the compounds of Fr from which the hull is built are copies of like elements' compounds, so a missing competing phase is likelier than usual.", "The gap of a halide in r²SCAN+rVV10 is typically 25 to 35% too narrow, by our tests.", "With spin–orbit coupling a gap in r²SCAN+rVV10 is usually too narrow, so it needn't be nearer the real one than the gap without."], "values": {"mean_charges_e": {"Fr": 0.87, "Rb": 0.79, "As": 0.72, "I": -0.54}, "mean_basin_volumes_Å3": {"Fr": 51.4, "Rb": 26.2, "As": 17.7, "I": 54.7}}, "structure": {"cell": {"a": 12.433}, "sites": [["Fr", "8c", 0.25, 0.25, 0.25], ["Rb", "4a", 0, 0, 0], ["As", "4b", 0.5, 0.5, 0.5], ["I", "24e", 0.2711, 0, 0]], "relaxed_in": "r²SCAN+rVV10", "starting_structure": "a guess, made by putting other elements into another crystal's structure, with its cell estimated from like compounds, by learned potentials and a fit to DFT's volumes"}, "ground_state": {"method": "r²SCAN+rVV10", "program": "our DFT code", "energy_above_hull_meV_per_atom": 80, "magnetic_order": "none"}, "run_times": {"this_property": ["Our DFT code, r²SCAN+rVV10 single point with Bader charges (10 atoms, 5×5×5 k-mesh): 44 s on 4 vCPUs (Intel Xeon)."]}}